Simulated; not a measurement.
{"series": "Ru clusters on monolayer 1T-PtSe₂", "what_changes": "the number of atoms", "about": "These values are gathered from the members' own records, and the series may have further members that aren't given here. A pair of members is compared in the methods that have both. The methods disagree on it if two put it in opposite orders, each by more than any stated margin, and it's otherwise too close to tell if one is within that margin. Signs are counted likewise. A percentage is null where the mean size is within the margin. Agreement between methods doesn't show that they're right.", "quantities": [{"quantity": "heaped less flat, for the whole cluster (positive if flat is lower), in eV", "methods_and_checks": ["Slab DFT in our DFT code, on the lowest flat and heaped clusters that a search with learned potentials and DFT found. Each semilocal method relaxed those, and any hybrid's or VASP's values are single points. A positive binding is a gain. One that breaks or much stretches a bond of the slab counts as reacted, and is used only where no other was found, or where most clusters react. A cluster is heaped if an atom sits on top of others, or stands over 1.2 Å above one and clearly further from the slab, so an upright one counts. Any other is called flat, and can be tilted, puckered or even three-dimensional. Either may be a saddle. This method missed our own marks against measurements. In r²SCAN+rVV10, dimers' binding on metals had a median error of 47% (0.09 eV; always guessing the measured median gives 34%), too strong in 6 of 14, with the right sign in 10 of 11 changes over 0.1 eV. Lone atoms' binding, nearly all on metals, had a median error of 26% (0.53 eV; always guessing the measured median gives 15%), too strong in 21 of 26, with the right sign in 48 of 62 changes over 0.1 eV. Whether the flat cluster of six is the lower gave the observed wetting in 50 of 59 pairs, and wrongly said 'wets' in 9 and 'does not wet' in 0, while guessing that metals alone are wetted gets 50. No nitride, silica or passivated face was among these. The search can miss a form's lowest cluster, and the slab, its mesh or a sheet's cell can be too small. A search of twice the effort from another seed, on 25 random pairs whose surface mostly stays intact, ended over 0.1 eV lower for 8 of 129 structures and as much higher for 1 (by at most 1.2 eV, or 11% of that one's binding against free atoms). It found 6 forms that the first hadn't, and missed 3. With a denser mesh (and a metal one layer thicker) or a wider sheet, the binding per atom of 12 clusters of four against free atoms moved by at most 0.09 eV (2%). Heaped less flat moved by at most 0.11 eV (10% of its mean size), but for one case whose new search missed the lowest heap, by 2.0 eV."], "members": [{"member": "2 atoms", "note": "A reacted structure lies 1.6 eV lower in r²SCAN+rVV10. Its own record lists doubts.", "r²SCAN+rVV10": 0.53, "HSE06+D3(BJ)": 0.8}, {"member": "3 atoms", "note": "Its flat form's atoms differ in height by 0.9 Å, so that form isn't a level layer. A reacted structure lies 3.5 eV lower in r²SCAN+rVV10. Its own record lists doubts.", "r²SCAN+rVV10": 0.17, "PBEsol": 0.1}, {"member": "4 atoms", "note": "A reacted structure lies 4.4 eV lower in r²SCAN+rVV10. Its own record lists doubts.", "r²SCAN+rVV10": -0.57, "PBEsol": -0.86, "rev-vdW-DF2": -0.65, "HSE06+D3(BJ)": -0.16}, {"member": "5 atoms", "note": "Its flat form's atoms differ in height by 1.5 Å, so that form isn't a level layer. A reacted structure lies 3.7 eV lower in r²SCAN+rVV10. Its own record lists doubts.", "r²SCAN+rVV10": -0.78, "PBEsol": -0.84, "rev-vdW-DF2": -0.67}, {"member": "6 atoms", "note": "Its flat form's atoms differ in height by 1.4 Å, so that form isn't a level layer. A reacted structure lies 5.5 eV lower in r²SCAN+rVV10. Its own record lists doubts.", "r²SCAN+rVV10": -1.65, "PBEsol": -1.76, "rev-vdW-DF2": -1.78, "HSE06+D3(BJ)": -1.27}], "agreement": {"margin": 0.05, "all methods": {"on_each_member's_sign": {"agree": 5, "disagree": 0}, "on_each_pair's_order": {"agree": 7, "disagree": 0, "too_close_to_tell": 1}}, "PBEsol against r²SCAN+rVV10": {"on_each_member's_sign": {"agree": 4, "disagree": 0}, "on_each_pair's_order": {"agree": 5, "disagree": 0, "too_close_to_tell": 1}, "mean_difference": -0.133, "mean_absolute_difference_as_percent_of_the_mean_size": 16.7, "mean_absolute_difference_in_changes_between_members_as_percent_of_their_mean_size": 12.9}, "HSE06+D3(BJ) against r²SCAN+rVV10": {"on_each_member's_sign": {"agree": 3, "disagree": 0}, "on_each_pair's_order": {"agree": 3, "disagree": 0}, "mean_difference": 0.353, "mean_absolute_difference_as_percent_of_the_mean_size": 38.5, "mean_absolute_difference_in_changes_between_members_as_percent_of_their_mean_size": 6.4}, "rev-vdW-DF2 against r²SCAN+rVV10": {"on_each_member's_sign": {"agree": 3, "disagree": 0}, "on_each_pair's_order": {"agree": 2, "disagree": 0, "too_close_to_tell": 1}, "mean_difference": -0.0333, "mean_absolute_difference_as_percent_of_the_mean_size": 10.7, "mean_absolute_difference_in_changes_between_members_as_percent_of_their_mean_size": 22.2}}}, {"quantity": "binding of the last atom, against a lone adatom, in eV", "methods_and_checks": ["Slab DFT in our DFT code, on the lowest flat and heaped clusters that a search with learned potentials and DFT found. Each semilocal method relaxed those, and any hybrid's or VASP's values are single points. A positive binding is a gain. One that breaks or much stretches a bond of the slab counts as reacted, and is used only where no other was found, or where most clusters react. A cluster is heaped if an atom sits on top of others, or stands over 1.2 Å above one and clearly further from the slab, so an upright one counts. Any other is called flat, and can be tilted, puckered or even three-dimensional. Either may be a saddle. This method missed our own marks against measurements. In r²SCAN+rVV10, dimers' binding on metals had a median error of 47% (0.09 eV; always guessing the measured median gives 34%), too strong in 6 of 14, with the right sign in 10 of 11 changes over 0.1 eV. Lone atoms' binding, nearly all on metals, had a median error of 26% (0.53 eV; always guessing the measured median gives 15%), too strong in 21 of 26, with the right sign in 48 of 62 changes over 0.1 eV. Whether the flat cluster of six is the lower gave the observed wetting in 50 of 59 pairs, and wrongly said 'wets' in 9 and 'does not wet' in 0, while guessing that metals alone are wetted gets 50. No nitride, silica or passivated face was among these. The search can miss a form's lowest cluster, and the slab, its mesh or a sheet's cell can be too small. A search of twice the effort from another seed, on 25 random pairs whose surface mostly stays intact, ended over 0.1 eV lower for 8 of 129 structures and as much higher for 1 (by at most 1.2 eV, or 11% of that one's binding against free atoms). It found 6 forms that the first hadn't, and missed 3. With a denser mesh (and a metal one layer thicker) or a wider sheet, the binding per atom of 12 clusters of four against free atoms moved by at most 0.09 eV (2%). Heaped less flat moved by at most 0.11 eV (10% of its mean size), but for one case whose new search missed the lowest heap, by 2.0 eV."], "members": [{"member": "2 atoms", "note": "A reacted structure lies 1.6 eV lower in r²SCAN+rVV10. Its own record lists doubts.", "r²SCAN+rVV10": 0.12, "HSE06+D3(BJ)": 0.23}, {"member": "3 atoms", "note": "Its flat form's atoms differ in height by 0.9 Å, so that form isn't a level layer. A reacted structure lies 3.5 eV lower in r²SCAN+rVV10. Its own record lists doubts.", "r²SCAN+rVV10": 1.46}, {"member": "4 atoms", "note": "A reacted structure lies 4.4 eV lower in r²SCAN+rVV10. Its own record lists doubts.", "r²SCAN+rVV10": 1.61, "PBEsol": 2.18}, {"member": "5 atoms", "note": "Its flat form's atoms differ in height by 1.5 Å, so that form isn't a level layer. A reacted structure lies 3.7 eV lower in r²SCAN+rVV10. Its own record lists doubts.", "r²SCAN+rVV10": 1.53, "PBEsol": 1.36, "rev-vdW-DF2": 1.46}, {"member": "6 atoms", "note": "Its flat form's atoms differ in height by 1.4 Å, so that form isn't a level layer. A reacted structure lies 5.5 eV lower in r²SCAN+rVV10. Its own record lists doubts.", "r²SCAN+rVV10": 1.97, "PBEsol": 2.5, "rev-vdW-DF2": 2.47}], "agreement": {"margin": 0.05, "all methods": {"on_each_member's_sign": {"agree": 4, "disagree": 0}, "on_each_pair's_order": {"agree": 3, "disagree": 0}}, "PBEsol against r²SCAN+rVV10": {"on_each_member's_sign": {"agree": 3, "disagree": 0}, "on_each_pair's_order": {"agree": 3, "disagree": 0}, "mean_difference": 0.31, "mean_absolute_difference_as_percent_of_the_mean_size": 24.9, "mean_absolute_difference_in_changes_between_members_as_percent_of_their_mean_size": 168.2}, "rev-vdW-DF2 against r²SCAN+rVV10": {"on_each_member's_sign": {"agree": 2, "disagree": 0}, "on_each_pair's_order": {"agree": 1, "disagree": 0}, "mean_difference": 0.215, "mean_absolute_difference_as_percent_of_the_mean_size": 16.3, "mean_absolute_difference_in_changes_between_members_as_percent_of_their_mean_size": 129.5}}}, {"quantity": "energy per atom over the bulk metal, in eV", "methods_and_checks": ["Slab DFT in our DFT code, on the lowest flat and heaped clusters that a search with learned potentials and DFT found. Each semilocal method relaxed those, and any hybrid's or VASP's values are single points. A positive binding is a gain. One that breaks or much stretches a bond of the slab counts as reacted, and is used only where no other was found, or where most clusters react. A cluster is heaped if an atom sits on top of others, or stands over 1.2 Å above one and clearly further from the slab, so an upright one counts. Any other is called flat, and can be tilted, puckered or even three-dimensional. Either may be a saddle. This method missed our own marks against measurements. In r²SCAN+rVV10, dimers' binding on metals had a median error of 47% (0.09 eV; always guessing the measured median gives 34%), too strong in 6 of 14, with the right sign in 10 of 11 changes over 0.1 eV. Lone atoms' binding, nearly all on metals, had a median error of 26% (0.53 eV; always guessing the measured median gives 15%), too strong in 21 of 26, with the right sign in 48 of 62 changes over 0.1 eV. Whether the flat cluster of six is the lower gave the observed wetting in 50 of 59 pairs, and wrongly said 'wets' in 9 and 'does not wet' in 0, while guessing that metals alone are wetted gets 50. No nitride, silica or passivated face was among these. The search can miss a form's lowest cluster, and the slab, its mesh or a sheet's cell can be too small. A search of twice the effort from another seed, on 25 random pairs whose surface mostly stays intact, ended over 0.1 eV lower for 8 of 129 structures and as much higher for 1 (by at most 1.2 eV, or 11% of that one's binding against free atoms). It found 6 forms that the first hadn't, and missed 3. With a denser mesh (and a metal one layer thicker) or a wider sheet, the binding per atom of 12 clusters of four against free atoms moved by at most 0.09 eV (2%). Heaped less flat moved by at most 0.11 eV (10% of its mean size), but for one case whose new search missed the lowest heap, by 2.0 eV."], "members": [{"member": "2 atoms", "note": "A reacted structure lies 1.6 eV lower in r²SCAN+rVV10. Its own record lists doubts.", "r²SCAN+rVV10": 3.58}, {"member": "3 atoms", "note": "Its flat form's atoms differ in height by 0.9 Å, so that form isn't a level layer. A reacted structure lies 3.5 eV lower in r²SCAN+rVV10. Its own record lists doubts.", "r²SCAN+rVV10": 3.12, "PBEsol": 3.22}, {"member": "4 atoms", "note": "A reacted structure lies 4.4 eV lower in r²SCAN+rVV10. Its own record lists doubts.", "r²SCAN+rVV10": 2.85, "PBEsol": 2.82, "rev-vdW-DF2": 2.77}, {"member": "5 atoms", "note": "Its flat form's atoms differ in height by 1.5 Å, so that form isn't a level layer. A reacted structure lies 3.7 eV lower in r²SCAN+rVV10. Its own record lists doubts.", "r²SCAN+rVV10": 2.7, "PBEsol": 2.74, "rev-vdW-DF2": 2.66}, {"member": "6 atoms", "note": "Its flat form's atoms differ in height by 1.4 Å, so that form isn't a level layer. A reacted structure lies 5.5 eV lower in r²SCAN+rVV10. Its own record lists doubts.", "r²SCAN+rVV10": 2.53, "PBEsol": 2.5, "rev-vdW-DF2": 2.42}], "agreement": {"margin": 0.04, "all methods": {"on_each_member's_sign": {"agree": 4, "disagree": 0}, "on_each_pair's_order": {"agree": 6, "disagree": 0}}, "PBEsol against r²SCAN+rVV10": {"on_each_member's_sign": {"agree": 4, "disagree": 0}, "on_each_pair's_order": {"agree": 6, "disagree": 0}, "mean_difference": 0.02, "mean_absolute_difference_as_percent_of_the_mean_size": 1.8, "mean_absolute_difference_in_changes_between_members_as_percent_of_their_mean_size": 24.0}, "rev-vdW-DF2 against r²SCAN+rVV10": {"on_each_member's_sign": {"agree": 3, "disagree": 0}, "on_each_pair's_order": {"agree": 3, "disagree": 0}, "mean_difference": -0.0767, "mean_absolute_difference_as_percent_of_the_mean_size": 2.8, "mean_absolute_difference_in_changes_between_members_as_percent_of_their_mean_size": 21.9}}}]}